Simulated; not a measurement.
{"series": "The wires of CoAl (CsCl type) along [111]", "what_changes": "the diameter, and with it the cross-section's shape and any surplus element", "about": "These values are gathered from the members' own records, and the series may have further members that aren't given here. A pair of members is compared in the methods that have both. The methods disagree on it if two put it in opposite orders, each by more than any stated margin, and it's otherwise too close to tell if one is within that margin. Signs are counted likewise. A percentage is null where the mean size is within the margin. Agreement between methods doesn't show that they're right.", "quantities": [{"quantity": "the ballistic conductance per area along [111], in 1/(fΩ m²)", "methods_and_checks": ["Plane-wave DFT in VASP, for perfect, free-standing cuts through the crystal, relaxed in PBEsol in their shortest repeat, and scaled to each other method's lattice. Sizes are nominal. The ballistic conductance counts the open channels at 300 K, and isn't a resistivity. It hasn't been checked against measurements."], "members": [{"member": "0.42 nm, of Al3Co3", "PBEsol": 1.95, "r²SCAN": 1.97, "RPBE": 1.9}, {"member": "0.64 nm, of Al7Co7", "note": "In PBEsol a start from larger moments didn't settle or gave no result. In r²SCAN the conductance changes by over half within 0.1 eV of the chemical potential, so a small error in the levels would move it much.", "PBEsol": 0.744, "r²SCAN": 0.449, "RPBE": 0.743}, {"member": "0.84 nm, of Al12Co12", "PBEsol": 0.993, "r²SCAN": 0.492, "RPBE": 0.752}, {"member": "1.06 nm, of Al19Co19", "PBEsol": 0.527, "r²SCAN": 0.437, "RPBE": 0.582}, {"member": "1.26 nm, of Al27Co27", "note": "The methods differ by over half on the largest moment, which is part of their spread.", "PBEsol": 0.419, "r²SCAN": 0.472, "RPBE": 0.572}, {"member": "1.47 nm, of Al37Co37", "note": "The methods differ by over half on the largest moment, which is part of their spread. ", "PBEsol": 0.388, "r²SCAN": 0.475, "RPBE": 0.51}, {"member": "1.89 nm, of Al61Co61", "note": "Its moments gain only 10 meV, on few k-points, and weren't checked on denser ones, which removed some such gains in other wires. In RPBE two starts ended in different states of the spins. ", "PBEsol": 0.266, "RPBE": 0.331}], "agreement": {"margin": 0.01, "all methods": {"on_each_member's_sign": {"agree": 7, "disagree": 0}, "on_each_pair's_order": {"agree": 15, "disagree": 4, "too_close_to_tell": 2}}, "RPBE against PBEsol": {"on_each_member's_sign": {"agree": 7, "disagree": 0}, "on_each_pair's_order": {"agree": 19, "disagree": 0, "too_close_to_tell": 2}, "mean_difference": 0.0147, "mean_absolute_difference_as_percent_of_the_mean_size": 13.0, "mean_absolute_difference_in_changes_between_members_as_percent_of_their_mean_size": 24.2}, "r²SCAN against PBEsol": {"on_each_member's_sign": {"agree": 6, "disagree": 0}, "on_each_pair's_order": {"agree": 10, "disagree": 4, "too_close_to_tell": 1}, "mean_difference": -0.121, "mean_absolute_difference_as_percent_of_the_mean_size": 20.8, "mean_absolute_difference_in_changes_between_members_as_percent_of_their_mean_size": 42.0}}}, {"quantity": "the excess energy over the bulk and any surplus element, for the nominal surface, in J/m²", "methods_and_checks": ["Plane-wave DFT in VASP, for perfect, free-standing cuts through the crystal, relaxed in PBEsol in their shortest repeat, and scaled to each other method's lattice. Sizes are nominal. The ballistic conductance counts the open channels at 300 K, and isn't a resistivity. It hasn't been checked against measurements."], "members": [{"member": "0.42 nm, of Al3Co3", "PBEsol": 2.74, "r²SCAN": 2.62, "RPBE": 2.19}, {"member": "0.64 nm, of Al7Co7", "note": "In PBEsol a start from larger moments didn't settle or gave no result. In r²SCAN the conductance changes by over half within 0.1 eV of the chemical potential, so a small error in the levels would move it much.", "PBEsol": 2.86, "r²SCAN": 2.67, "RPBE": 2.3}, {"member": "0.84 nm, of Al12Co12", "PBEsol": 2.84, "r²SCAN": 2.69, "RPBE": 2.29}, {"member": "1.06 nm, of Al19Co19", "PBEsol": 2.76, "r²SCAN": 2.63, "RPBE": 2.23}, {"member": "1.26 nm, of Al27Co27", "note": "The methods differ by over half on the largest moment, which is part of their spread.", "PBEsol": 2.74, "r²SCAN": 2.61, "RPBE": 2.22}, {"member": "1.47 nm, of Al37Co37", "note": "The methods differ by over half on the largest moment, which is part of their spread. ", "PBEsol": 2.71, "r²SCAN": 2.58, "RPBE": 2.2}, {"member": "1.89 nm, of Al61Co61", "note": "Its moments gain only 10 meV, on few k-points, and weren't checked on denser ones, which removed some such gains in other wires. In RPBE two starts ended in different states of the spins. ", "PBEsol": 2.66, "RPBE": 2.17}], "agreement": {"margin": 0.03, "all methods": {"on_each_member's_sign": {"agree": 7, "disagree": 0}, "on_each_pair's_order": {"agree": 12, "disagree": 0, "too_close_to_tell": 9}}, "RPBE against PBEsol": {"on_each_member's_sign": {"agree": 7, "disagree": 0}, "on_each_pair's_order": {"agree": 12, "disagree": 0, "too_close_to_tell": 9}, "mean_difference": -0.53, "mean_absolute_difference_as_percent_of_the_mean_size": 19.2, "mean_absolute_difference_in_changes_between_members_as_percent_of_their_mean_size": 36.4}, "r²SCAN against PBEsol": {"on_each_member's_sign": {"agree": 6, "disagree": 0}, "on_each_pair's_order": {"agree": 9, "disagree": 0, "too_close_to_tell": 6}, "mean_difference": -0.142, "mean_absolute_difference_as_percent_of_the_mean_size": 5.1, "mean_absolute_difference_in_changes_between_members_as_percent_of_their_mean_size": 38.3}}}]}